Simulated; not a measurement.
{"series": "Ordered monolayers: R–SO₃H → RSO₃* + H*; bare hexagonal La₂O₃(0001); 2.99 molecules per nm²", "what_changes": "the tail", "about": "These values are gathered from the members' own records, and the series may have further members that aren't given here. A pair of members is compared in the methods that have both. The methods disagree on it if two put it in opposite orders, each by more than any stated margin, and it's otherwise too close to tell if one is within that margin. Signs are counted likewise. A percentage is null where the mean size is within the margin. Agreement between methods doesn't show that they're right.", "quantities": [{"quantity": "the energy of the equation, per molecule, in eV", "methods_and_checks": ["Plane-wave PAW DFT in VASP 6.6.1, at 0 K with no vibrations. rev-vdW-DF2 relaxed the structures, and r²SCAN+rVV10, optB88-vdW and BEEF-vdW are single points on those. These calculations missed our marks against measured monolayers, as their changes of work function are off by 69 to 87%, mostly too negative, and their energies are unchecked. A second, harder search of 55 random layers found a packing over 0.1 eV lower for 3 of them, by up to 0.3 eV (16%). It moved their changes of work function, which depend strongly on the packing, by about 0.14 eV (12%) on average, and by up to 1.6 eV."], "members": [{"member": "R = butyl", "note": "One of the face's O has moved by 1.0 Å under the layer, and the values include that change of the face.", "rev-vdW-DF2": -2.8, "r²SCAN+rVV10": -3.13, "optB88-vdW": -3.08, "BEEF-vdW": -2.49}, {"member": "R = phenyl", "note": "optB88-vdW gave no energy, since one of its runs didn't converge or stopped. One of the face's O has moved by 1.0 Å under the layer, and the values include that change of the face.", "rev-vdW-DF2": -2.76, "r²SCAN+rVV10": -3.1, "BEEF-vdW": -2.48}, {"member": "R = octyl", "note": "One of the face's O has moved by 1.1 Å under the layer, and the values include that change of the face.", "rev-vdW-DF2": -3.12, "r²SCAN+rVV10": -3.44, "optB88-vdW": -3.54, "BEEF-vdW": -2.72}, {"member": "R = 1H,1H,2H,2H-perfluorodecyl", "note": "One of the face's O has moved by 0.9 Å under the layer, and the values include that change of the face.", "rev-vdW-DF2": -3.21, "r²SCAN+rVV10": -3.67, "optB88-vdW": -3.81, "BEEF-vdW": -3.11}, {"member": "R = dodecyl", "note": "One of the face's O has moved by 1.1 Å under the layer, and the values include that change of the face.", "rev-vdW-DF2": -3.46, "r²SCAN+rVV10": -3.78, "optB88-vdW": -3.99, "BEEF-vdW": -3.04}, {"member": "R = octadecyl", "note": "One of the face's O has moved by 1.1 Å under the layer, and the values include that change of the face.", "rev-vdW-DF2": -4.0, "r²SCAN+rVV10": -4.34, "optB88-vdW": -4.77, "BEEF-vdW": -3.42}], "agreement": {"margin": 0.1, "all methods": {"on_each_member's_sign": {"agree": 6, "disagree": 0}, "on_each_pair's_order": {"agree": 12, "disagree": 0, "too_close_to_tell": 3}}, "r²SCAN+rVV10 against rev-vdW-DF2": {"on_each_member's_sign": {"agree": 6, "disagree": 0}, "on_each_pair's_order": {"agree": 13, "disagree": 0, "too_close_to_tell": 2}, "mean_difference": -0.352, "mean_absolute_difference_as_percent_of_the_mean_size": 10.9, "mean_absolute_difference_in_changes_between_members_as_percent_of_their_mean_size": 9.3}, "BEEF-vdW against rev-vdW-DF2": {"on_each_member's_sign": {"agree": 6, "disagree": 0}, "on_each_pair's_order": {"agree": 12, "disagree": 0, "too_close_to_tell": 3}, "mean_difference": 0.348, "mean_absolute_difference_as_percent_of_the_mean_size": 10.8, "mean_absolute_difference_in_changes_between_members_as_percent_of_their_mean_size": 35.2}, "optB88-vdW against rev-vdW-DF2": {"on_each_member's_sign": {"agree": 5, "disagree": 0}, "on_each_pair's_order": {"agree": 9, "disagree": 0, "too_close_to_tell": 1}, "mean_difference": -0.52, "mean_absolute_difference_as_percent_of_the_mean_size": 15.7, "mean_absolute_difference_in_changes_between_members_as_percent_of_their_mean_size": 42.3}}}, {"quantity": "the change of work function, in eV", "methods_and_checks": ["Plane-wave PAW DFT in VASP 6.6.1, at 0 K with no vibrations. rev-vdW-DF2 relaxed the structures, and r²SCAN+rVV10, optB88-vdW and BEEF-vdW are single points on those. These calculations missed our marks against measured monolayers, as their changes of work function are off by 69 to 87%, mostly too negative, and their energies are unchecked. A second, harder search of 55 random layers found a packing over 0.1 eV lower for 3 of them, by up to 0.3 eV (16%). It moved their changes of work function, which depend strongly on the packing, by about 0.14 eV (12%) on average, and by up to 1.6 eV."], "members": [{"member": "R = butyl", "note": "One of the face's O has moved by 1.0 Å under the layer, and the values include that change of the face.", "rev-vdW-DF2": -1.36, "r²SCAN+rVV10": -1.32, "optB88-vdW": -1.37, "BEEF-vdW": -1.26}, {"member": "R = phenyl", "note": "optB88-vdW gave no energy, since one of its runs didn't converge or stopped. One of the face's O has moved by 1.0 Å under the layer, and the values include that change of the face.", "rev-vdW-DF2": -1.69, "r²SCAN+rVV10": -1.66, "BEEF-vdW": -1.58}, {"member": "R = octyl", "note": "One of the face's O has moved by 1.1 Å under the layer, and the values include that change of the face.", "rev-vdW-DF2": -0.38, "r²SCAN+rVV10": -0.31, "optB88-vdW": -0.38, "BEEF-vdW": -0.28}, {"member": "R = 1H,1H,2H,2H-perfluorodecyl", "note": "One of the face's O has moved by 0.9 Å under the layer, and the values include that change of the face.", "rev-vdW-DF2": -0.46, "r²SCAN+rVV10": -0.41, "optB88-vdW": -0.47, "BEEF-vdW": -0.34}, {"member": "R = dodecyl", "note": "One of the face's O has moved by 1.1 Å under the layer, and the values include that change of the face.", "rev-vdW-DF2": -0.68, "r²SCAN+rVV10": -0.62, "optB88-vdW": -0.68, "BEEF-vdW": -0.58}, {"member": "R = octadecyl", "note": "One of the face's O has moved by 1.1 Å under the layer, and the values include that change of the face.", "rev-vdW-DF2": -0.88, "r²SCAN+rVV10": -0.82, "optB88-vdW": -0.88, "BEEF-vdW": -0.78}], "agreement": {"margin": 0.3, "all methods": {"on_each_member's_sign": {"agree": 5, "disagree": 0, "too_close_to_tell": 1}, "on_each_pair's_order": {"agree": 11, "disagree": 0, "too_close_to_tell": 4}}, "r²SCAN+rVV10 against rev-vdW-DF2": {"on_each_member's_sign": {"agree": 6, "disagree": 0}, "on_each_pair's_order": {"agree": 11, "disagree": 0, "too_close_to_tell": 4}, "mean_difference": 0.0517, "mean_absolute_difference_as_percent_of_the_mean_size": 5.7, "mean_absolute_difference_in_changes_between_members_as_percent_of_their_mean_size": 2.9}, "BEEF-vdW against rev-vdW-DF2": {"on_each_member's_sign": {"agree": 5, "disagree": 0, "too_close_to_tell": 1}, "on_each_pair's_order": {"agree": 11, "disagree": 0, "too_close_to_tell": 4}, "mean_difference": 0.105, "mean_absolute_difference_as_percent_of_the_mean_size": 11.6, "mean_absolute_difference_in_changes_between_members_as_percent_of_their_mean_size": 1.4}, "optB88-vdW against rev-vdW-DF2": {"on_each_member's_sign": {"agree": 5, "disagree": 0}, "on_each_pair's_order": {"agree": 6, "disagree": 0, "too_close_to_tell": 4}, "mean_difference": -0.004, "mean_absolute_difference_as_percent_of_the_mean_size": 0.5, "mean_absolute_difference_in_changes_between_members_as_percent_of_their_mean_size": 1.3}}}]}